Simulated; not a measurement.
{"property": "local vibrational modes of a defect", "host": "monoclinic ZrO₂", "formula": "ZrO2", "defect": "Ca on a site of Zr paired with an interstitial H", "symbol": "Ca_Zr–H_i", "charge": "-1", "space_group_of_the_host": "P2_1/c", "series": ["Local modes of an interstitial H paired with another defect, in monoclinic ZrO₂", "Local modes of Ca_Zr–H_i in monoclinic ZrO₂, by charge", "Local modes of Ca_Zr–H_i(-1) across hosts"], "method": "Every value is calculated by DFT, and not measured, in the plane-wave PAW program VASP 6.6.1, and is in the meta-GGA r²SCAN unless it's under another method's name. The cell has 72 sites, on the lattice of r²SCAN in our DFT code, with one mean-value k-point, a cutoff of 500 eV and the PAW files Ca_sv_GW, H_GW, O_GW_new and Zr_sv_GW. Its charge has a uniform background, and its forces no correction for that. Each run began with a rough one in PBEsol, from neutral atoms, whose mismatch in charge can set off a BRMIX warning there. The form and spin that it starts from were the lowest at this charge in HSE06, in a search of many sites, shapes and spins in our DFT code, on an earlier build, in which this charge is stable for some Fermi levels. That leaves out states whose carrier spreads into the host's bands. Such a search misses a lower form in about 4% of cases. r²SCAN relaxed that start, and moved the light atom (H#1) by ±0.02 Å along three axes. The other force constants began as the perfect supercell's in r²SCAN, with guessed springs for new bonds. Those that a local mode needs were then calculated, by further moves along it, until at least 95% of it lay along calculated moves. That analysis is by our own code. To compare methods, the screened hybrid HSE06 and the GGAs PBEsol and RPBE were each set to relax the defect in that cell, and to move it there along the highest of those modes, up to three (only the highest of a degenerate set), allowing for a small change in their shape. All keep that one lattice. Each method's own would change its values. A stretch's anharmonic levels solve Schrödinger's equation on r²SCAN's curve along that mode alone. That leaves out its coupling to bends, rotation and the neighbours' own motion, which matters most for H between two atoms or in a strong hydrogen bond. There is no dispersion term, spin–orbit coupling, temperature or zero-point expansion of the lattice.", "lab_check": "For modes of H, r²SCAN passed a check against 43 measured lines, mostly stretches, in Si, Ge, III–V and II–VI compounds and oxides. Taking the anharmonic fundamental where one is given, it was 3.3% off on average and 12% at worst, and its changes between defects in one host were 15% off, with the right sign in all 61 that were over 3%. Ten of those stretches have only a harmonic value, which was 5% too high on average. With the same anharmonic shifts, HSE06 was about 4% off (mostly too high), PBEsol 6% (mostly too low) and RPBE 3%. Over both H and heavier atoms, 45 isotope shifts were 4.6% off. Most of the measured lines were read in abstracts, reviews and tables, and no mode in a gap of the host's bands was among them.", "known_error": "In 95 defects in oxides, nitrides and other crystals with wide gaps, a cell of about twice this size changed local modes by 0.5% on average and 2.6% at most, but for one that relaxed otherwise. A 2×2×2 k-mesh changed those of about 120 defects by 0.2% on average and 3% at most. Harder PAW files at 950 eV changed 115 defects' modes by 0.5% on average and 7% at most. Moving every atom changed three defects' by at most 0.2%. A mode near a band's edge can count as local in one cell and not in another, and one can be missed if it's weakly localised, above all in a gap, or if it lies mostly on a displaced neighbour. Under 1,000 cm⁻¹ HSE06's values, which come from its forces, are now and then rough. ", "definitions": "A local mode here lies outside the perfect crystal's phonon bands (over 1% above their top, or in a gap and 2.5% clear of them), and has at least 30% of its kinetic energy on the light atoms and their neighbours. The defect's other atoms may have modes of their own, which are given apart, and only where they were calculated and lie over 2% above the bands. The point group is that of the atoms within about 3 Å of the defect, to 0.05 Å. Modes that it makes degenerate are given as one, at their mean, since the cell's shape and its k-points can split them, and can lower the point group too. Wavenumbers are harmonic unless they're called anharmonic, and are for each element's commonest isotope. Whether a mode shows in infrared absorption or Raman scattering isn't calculated. A light atom's force constants and own wavenumbers are with every other atom held, along its three principal axes, and aren't lines of a spectrum. Its quartiles are those of the wavenumbers among which its kinetic energy along that axis is shared once all atoms move. Inside the host's bands these are rough, since they rest mostly on the perfect crystal's force constants, and are no sharp lines. A small v is a vacancy.", "structure_in_r²SCAN": {"shape": "One H lies between the sites, with 1 O at 0.99 Å. One Ca lies on a 7-fold site of Zr, with 1 H at 2.19 Å and 7 O at 2.25 to 2.38 Å. Those two atoms are 2.19 Å apart.", "point_group": "C1", "atoms_Å": {"H#1": "0.000 0.000 0.000", "O#2": "-0.460 -0.872 -0.093", "Ca#3": "-1.958 0.676 0.704", "Zr#4": "1.211 -2.133 0.212", "O#5": "0.116 1.531 0.849"}, "largest_force_left_eV/Å": 0.007}, "electrons_in_r²SCAN": {"net_spin_μB": 0, "least_gap_within_one_spin_at_the_k_point_eV": 4.38, "energies_of_other_net_spins_above_it_unrelaxed_eV": {"2 μB": 4.39}}, "top_of_the_host's_phonon_bands_in_r²SCAN": "806 cm⁻¹, from the force constants of a perfect cell of 144 sites. Those lack the long-range field of the longest longitudinal optical waves, which may lie higher, or in a gap. Without that field a gap among the optical bands can also close, and a mode in it then isn't listed.", "local_modes": [{"r²SCAN_wavenumber_cm⁻¹": 3216, "degeneracy": 1, "lies": "299% above the host's phonon bands", "motion": "It mainly stretches O#2–H#1.", "shares_of_its_kinetic_energy": {"H#1": 0.94, "O#2": 0.06}, "moves_for_a_longest_of_1": {"H#1": "0.49 0.87 0.05", "O#2": "-0.03 -0.06 -0.01"}, "changes_of_bonds_with_those_moves": {"H#1–O#2": 1.06, "H#1–Ca#3": 0.16, "H#1–Zr#4": 0.51}, "isotopes_in_r²SCAN": [{"change": "D in place of H at H#1", "wavenumber_cm⁻¹": 2345, "shift_cm⁻¹": -871.1, "ratio_of_H's_to_D's": 1.372}, {"change": "¹⁸O in place of ¹⁶O at O#2", "wavenumber_cm⁻¹": 3205, "shift_cm⁻¹": -11.0}], "anharmonic_in_r²SCAN": {"fundamental_cm⁻¹": "not given, as the stretch pulls on the neighbours too hard for one coordinate to describe it, which makes its harmonic value rough too", "change_in_O#2–H#1_in_Å_and_energy_in_eV": ["-0.267 2.889", "-0.134 0.471", "0.000 0.000", "0.134 0.225", "0.267 0.630", "0.401 0.993", "0.534 1.240", "0.668 1.370"]}, "by_method_cm⁻¹": {"r²SCAN": 3216, "HSE06": 3360, "PBEsol": 2872, "RPBE": 3094}, "methods'_range_as_%_of_their_mean": 15.6}, {"r²SCAN_wavenumber_cm⁻¹": 1210, "degeneracy": 1, "lies": "50% above the host's phonon bands", "motion": "H#1 moves across its bond to O#2: a bend, or wag.", "shares_of_its_kinetic_energy": {"H#1": 0.97}, "moves_for_a_longest_of_1": {"H#1": "0.87 -0.49 0.00"}, "changes_of_bonds_with_those_moves": {"H#1–Ca#3": 0.94, "H#1–Zr#4": -0.85}, "isotopes_in_r²SCAN": [{"change": "D in place of H at H#1", "wavenumber_cm⁻¹": 872, "shift_cm⁻¹": -337.7, "ratio_of_H's_to_D's": 1.387}], "by_method_cm⁻¹": {"r²SCAN": 1210, "HSE06": 1196, "PBEsol": 1220, "RPBE": 1209}, "methods'_range_as_%_of_their_mean": 2.0}], "light_atoms_in_r²SCAN": [{"atom": "H#1", "neighbours_Å": {"O#2": 0.99, "Ca#3": 2.188, "Zr#4": 2.462}, "nearest_N_O_or_F_that_it_faces": "O#5, at 1.75 Å from it and 2.64 Å from O#2, with an angle of 148° at the H", "principal_axes": [{"axis": "-0.49 -0.87 -0.04", "force_constant_eV/Å²": 36.0, "own_wavenumber_cm⁻¹": 3116, "quartiles_cm⁻¹": [3220, 3220, 3220]}, {"axis": "-0.87 0.49 0.00", "force_constant_eV/Å²": 5.29, "own_wavenumber_cm⁻¹": 1195, "quartiles_cm⁻¹": [1210, 1210, 1210]}, {"axis": "-0.02 -0.04 1.00", "force_constant_eV/Å²": 2.02, "own_wavenumber_cm⁻¹": 738, "quartiles_cm⁻¹": [730, 810, 810]}], "harmonic_zero_point_energy_saved_by_D_meV": 89}], "bonds_by_method_Å": {"H#1–O#2": {"r²SCAN": 0.99, "HSE06": 0.983, "PBEsol": 1.017, "RPBE": 0.999}, "H#1···O#5": {"r²SCAN": 1.754, "HSE06": 1.787, "PBEsol": 1.666, "RPBE": 1.727}}, "host_crystal": {"primitive_cell_Å": ["5.1534 0.0000 -0.0098", "0.0000 5.2249 0.0000", "-0.8617 0.0000 5.2606"], "supercell_matrices": {"72 sites": [[-1, 1, 1], [-1, -1, 1], [1, 0, 2]]}}, "run_times": ["r²SCAN relaxation, force constants and local modes, in VASP, in the small cell (73 atoms): 3,360 s on 16 vCPUs (AMD EPYC).", "HSE06 relaxation and displacements, in VASP, in the small cell (73 atoms): 2,026 s on 32 vCPUs (Intel Xeon).", "PBEsol relaxation and displacements, in VASP, in the small cell (73 atoms): 623 s on 16 vCPUs (AMD EPYC).", "RPBE relaxation and displacements, in VASP, in the small cell (73 atoms): 498 s on 16 vCPUs (AMD EPYC).", "r²SCAN single point at another spin, in VASP, in the small cell (73 atoms): 293 s on 16 vCPUs (AMD EPYC)."]}